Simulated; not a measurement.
{"formula": "BaVTe3", "space_group": "Cmc2_1", "property": "Bader charges", "method": {"name": "r²SCAN+rVV10, with Bader's analysis of the density", "program": "our DFT code", "known_error": "In our tests on over 100 crystals, our DFT code's and VASP's mean charges of an element differed by 0.01 e in the median, and by about 0.3 e at most, in perchlorates, where our DFT code's match a calculation with all the electrons."}, "notes": ["Sites are numbered by element in the order of the structure's list, and are given only where an element's atoms differ by 0.05 e or more.", "A Bader charge is not an oxidation state: in a salt it's usually smaller, and in an alloy it also counts how the atoms share the space.", "Our own script averages the atoms' charges, and gives any maximum of the density on a bond between two like atoms of a non-metal or metalloid to those atoms.", "Electrons between the atoms, as in an electride, count as an atom's unless the density has a maximum there.", "The values leave out spin–orbit coupling.", "The remaining notes are on the crystal's structure and ground state.", "r²SCAN+rVV10 can give a metal moments that are too large, or that the real one lacks, and can choose the wrong order."], "structure": {"cell": {"a": 7.673, "b": 12.842, "c": 6.266}, "sites": [["Ba", "4a", 0, 0.1601, 0], ["V", "4a", 0, 0.4803, 0.2563], ["Te", "4a", 0, 0.328, 0.5288], ["Te", "8b", 0.248, 0.0885, 0.4897]], "relaxed_in": "r²SCAN+rVV10", "starting_structure": "a guess, made by putting other elements into another crystal's structure, and relaxing or resizing it with learned potentials"}, "values": {"mean_charges_e": {"Ba": 1.46, "V": 1.15, "Te": -0.87}, "charges_of_unlike_sites_e": {"Te1": -0.8, "Te2": -0.9}, "mean_basin_volumes_Å3": {"Ba": 28.9, "V": 11.6, "Te": 38.0}}, "ground_state": {"method": "r²SCAN+rVV10", "program": "our DFT code", "energy_above_hull_meV_per_atom": 125, "magnetic_order": "ferromagnetic"}, "run_times": {"this_property": ["Our DFT code, r²SCAN+rVV10 single point with Bader charges (10 atoms, 288 k-points, spin-polarised): 37 s on 16 vCPUs (AMD EPYC)."]}}